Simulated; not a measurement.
{"reaction": "ScCp2Cl + Zn(C2H5)2 → Sc(C2H5)Cp2 + Zn(C2H5)Cl", "what": "Exchange of ligands in the gas: Cl on Sc changes places with C2H5 on the Zn of Zn(C2H5)2.", "abbreviations": {"Cp": "cyclopentadienyl, C5H5"}, "about": "One reaction of two uncharged molecules in the gas. The first is a precursor for atomic layer or chemical vapour deposition, a fragment of one or the product of its earlier exchanges, and the other a co-reactant, etchant, by-product or radical that it may meet. Such reactions run where doses overlap, and are only analogues of those on a surface. The reaction was listed by rule, so the same pair may react faster in another way, and its molecules may never have been made. Each is taken as a monomer, though some, such as BH3 and many of Al's, dimerise. Formulas show which atoms are joined, and no multiple bonds.", "method": {"program": "PySCF 2.15.1, in Gaussian basis sets with density fitting. Elements beyond Kr have scalar-relativistic core potentials, and lighter ones no relativity.", "search": "The learned potential OrbMol-v2 searched each molecule's shapes, conformers and spins. It sought the path from random guesses with the bonds half made, and by drawing the free molecules together, and followed each saddle down on both sides. Isomers of one complex are taken to interconvert freely.", "structures": "The lowest few forms of each molecule and the lowest path's saddles were relaxed in ωB97X-D3(BJ), in def2-TZVP with def2-SVP on C and H. So were that path's intermediates, and the reactants' complex and the deepest one where the potential binds them by over 34 kJ/mol, in one whole spin. That functional also gave the harmonic vibrations (by finite differences), the dipoles, the Mayer bond orders and the Hirshfeld charges, whose free atoms are spherical, spin-restricted Hartree–Fock ones.", "energies": "Single points on those structures in def2-TZVPD, with no counterpoise correction. ωB97M-V is the main method, and each molecule has the spin that is lowest in it. Open shells are unrestricted, and so is a singlet saddle, pair's complex or molecule with a partly filled d shell, where ωB97X-D3(BJ) finds that lower. Those states were tested for stability only in that functional, from which the others start. The d⁰ molecules of Cr, Ru and Os were tested too, unless a doubt says otherwise, but are taken as open shells only where all four functionals prefer that by 8 kJ/mol or more, since exact exchange favours it. Other singlet molecules are restricted and untested. r²SCAN has no exact exchange, and usually puts barriers too low. Spin–orbit coupling is left out, but for the levels of free O, OH and halogen atoms, which are from separate first-order PBE0 runs in our DFT code.", "thermal_terms": "Ideal gases at 1 bar, of rigid rotors with unscaled harmonic vibrations, each in one conformer. The entropy of modes under about 100 cm⁻¹ is damped by Grimme's formula. All the methods share these terms.", "rates": "Transition-state theory from the free reactants over each saddle, with Eckart's tunnelling. That is in series with their meeting, as hard spheres 5 Å across, and with the products' parting, by detailed balance with such a meeting (or for a single product, with its falling apart at kT/h). They're forward rates, in the limit of high pressure, with any complex in a steady state. An error of 10 kJ/mol changes one eightfold at 300 °C. The shared entropies' error can be tenfold too, and isn't in the spread."}, "known_errors": ["Against measurements on small molecules, ωB97M-V missed three of our five marks. Its reaction enthalpies are off by 7 kJ/mol on average (8%) in 27 cases with no transition metal, which passed, and by 20 (24%) in 14 with one, which missed. Its 16 rates of abstraction are off threefold on average, which passed. Its 12 other rates are off twentyfold, and their changes between like cases by 106%, which missed. The worst are its only two of transition metals: Ti(NMe2)4 with NH3 is ten million times too slow, for no known reason, and Fe(CO)4 with H2, which changes spin, 20,000 times too fast. Its 20 activation energies are off by 7 kJ/mol (42%), which missed. In that order CCSD(T), which lacks that Ti case, is off by 6%, 16%, elevenfold, eightfold and 21%. Four more cases have no calculated rate. Nearly all the rates are of silanes and germanes, and none is of Mo, W, Ru, Rh or Ir, nor of an exchange between centres, a silylation, an addition to an oxo or a transfer of O.", "In 47 random cases with a rate, most of them small, a separate search from other random starts gave one over ten times higher in 1 (2%), by 300,000 times, and over ten times lower in 2.", "DFT refines only the potential's lowest saddle for a stage, unless that fails. "], "molecules": {"ScCp2Cl": {"spin": "singlet", "reacting_bonds": ["Sc–Cl 2.37 Å, order 1.00"], "charges_e": ["Sc +0.44"], "dipole_D": 3.62, "symmetry_number": 1}, "Zn(C2H5)2": {"spin": "singlet", "reacting_bonds": ["Zn–C 1.96 Å, order 0.97"], "charges_e": ["Zn +0.48"], "dipole_D": 0.13, "symmetry_number": 2}, "Sc(C2H5)Cp2": {"spin": "singlet", "reacting_bonds": ["Sc–C 2.19 Å, order 0.94"], "charges_e": ["Sc +0.39"], "dipole_D": 0.84, "symmetry_number": 1}, "Zn(C2H5)Cl": {"spin": "singlet", "reacting_bonds": ["Zn–Cl 2.11 Å, order 1.02"], "charges_e": ["Zn +0.50"], "dipole_D": 2.61, "symmetry_number": 1}}, "reaction_enthalpy_at_298_K_kJ_mol": {"ωB97M-V": 57.4, "PW6B95-D3(BJ)": 55.5, "PBE0-D3(BJ)": 59.1, "r²SCAN-D4": 56.2, "range": "3.6 kJ/mol, 6% of their mean size", "signs": "agree"}, "of_which_zero_point_kJ_mol": -0.8, "reaction_entropy_at_298_K_J_mol_K": -21.7, "ωB97M-V_reaction_free_energy_at_1_bar_kJ_mol": {"100 °C": 65.1, "200 °C": 66.6, "300 °C": 68.0, "400 °C": 69.3}, "paths": [{"whole_spin": "singlet", "tries": 100, "path": "The lowest found. A lower one may exist.", "stages": [{"no_barrier": "On the potential the free products can fall together into the reactants' complex with no barrier. ωB97X-D3(BJ) single points at 25 places on that approach, from +6 to -148 kJ/mol over those molecules in their lowest spins, show none over 4 kJ/mol, though one between two of them wouldn't show, and that functional and basis tend to bind more than ωB97M-V does."}], "lowest_complexes_found": [{"what": "an intermediate with both the old and the new bonds, off the path that was found", "enthalpy_over_the_free_reactants_at_298_K_kJ_mol": {"ωB97M-V": -74.8, "PW6B95-D3(BJ)": -81.5, "PBE0-D3(BJ)": -73.8, "r²SCAN-D4": -77.0, "range": "7.7 kJ/mol, 10% of their mean size", "signs": "agree"}, "entropy_at_298_K_J_mol_K": -213.6, "parting": ["Sc–Cl 2.50 Å, order 0.66", "Zn–C 2.06 Å, order 0.67"], "forming": ["Sc–C 2.51 Å, order 0.41", "Zn–Cl 2.39 Å, order 0.42"], "charge_on_the_first_reactants_atoms_e": -0.02}]}], "rates": {"no_saddle": "The methods enter only by the reaction's free energy, so their agreement says nothing of the rate's error.", "°C": [100, 200, 300, 400], "log10_rate_constant_cm3_per_molecule_and_s": {"ωB97M-V": [-18.7, -16.9, -15.7, -14.9], "PW6B95-D3(BJ)": [-18.5, -16.7, -15.5, -14.7], "PBE0-D3(BJ)": [-19.0, -17.1, -15.9, -15.0], "r²SCAN-D4": [-18.6, -16.8, -15.6, -14.8], "range": [0.5, 0.4, 0.4, 0.3]}, "ωB97M-V_log10_chance_per_collision": [-9.1, -7.4, -6.2, -5.4], "ωB97M-V_limited_at_300_°C_by": "the products' parting, so this is only a ceiling, and the need to line up can make the real rate far lower"}, "run_times": ["search over shapes, conformers and spins, with the learned potential OrbMol-v2, 3 runs (9 to 22 atoms): 19 to 123 s each on 4 vCPUs (AMD EPYC).", "ωB97X-D3(BJ) relaxations and vibrations, and single points in four functionals, in PySCF, 3 runs (15 to 28 atoms): 303 to 4,079 s each on 8 vCPUs (AMD EPYC).", "search over shapes, conformers and spins, with the learned potential OrbMol-v2 (28 atoms): 262 s on 16 vCPUs (AMD EPYC).", "ωB97X-D3(BJ) relaxations and vibrations, and single points in four functionals, in PySCF (9 atoms): 205 s on 4 vCPUs (AMD EPYC).", "search for a reaction's path, with the learned potential OrbMol-v2 (37 atoms): 1,876 s on 16 vCPUs (AMD EPYC).", "ωB97X-D3(BJ) single points along a path, in PySCF (37 atoms): 2,369 s on 16 vCPUs (AMD EPYC).", "ωB97X-D3(BJ) relaxation of a complex, its vibrations, and single points in four functionals, in PySCF, 2 runs (37 atoms): 11,066 to 12,200 s each on 16 vCPUs (AMD EPYC, Intel Xeon)."]}